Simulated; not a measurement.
{"property": "nucleation of a metal on a surface: a small cluster, flat against heaped", "metal": "Pd", "atoms": 4, "substrate": "bare Si(100), with buckled dimers (p(2×2))", "series": ["Pd clusters on bare Si(100), with buckled dimers (p(2×2)), by the number of atoms", "Clusters of 4 atoms on bare Si(100), with buckled dimers (p(2×2)), by the metal", "Clusters of 4 Pd atoms, by the substrate"], "slab": "The slab was cut from the bulk crystal, with 7 atomic layers and an H-capped back. The lowest 2 layers and their H are held. Its cell has 72 atoms. The p(2×2) buckling stands in for the real face's closely related c(4×2).", "method": "Plane-wave PAW DFT, with a dipole correction, a 2×2 k-mesh shifted off Γ and 0.03 eV of Gaussian smearing, from which the energies are extrapolated to none. r²SCAN+rVV10 (cutoff 510 eV) chose the structures. PBEsol (510 eV) and rev-vdW-DF2 (510 eV) relaxed those again wherever they give a value, with no wider search. All are on r²SCAN+rVV10's lattice. HSE06+D3(BJ) (510 eV) gives single points on r²SCAN+rVV10's structures. In the DFT code each final energy had a search for lower electronic states with collinear spins, which doesn't try every magnetic order. There is no spin–orbit, zero-point or thermal term, and no vibrations were calculated. The free atom is in each method's lowest state, which needn't be the real atom's.", "search": "The learned potentials PET-MAD-S v1.6.0 and PET-OMat-S v1.0.0 (with D3) and a third one relaxed 542 random, grown and altered starts, some of them as deep as the lone adatom, and any that split or came within 4.3 Å of its periodic image was dropped. r²SCAN+rVV10 at 450 eV on a 1×1 k-mesh shifted off Γ began to relax 34 of their low structures, and went on with 5, of which 4 had the full settings. A potential also chose some of the relaxations' steps, but every structure here ends on DFT's own forces (at most 0.06 eV/Å, or 0.08 in the other relaxed methods).", "definitions": "A cluster is heaped if an atom sits on top of others, or stands over 1.2 Å above one and clearly further from the slab, so an upright one counts. Any other is called flat, and can be tilted, puckered or even three-dimensional. Either may be a saddle. One under which a bond of the slab has parted counts apart, as reacted. Reactions, alloying and defects weren't searched for. But for their difference, the energies are of the lower of flat and heaped, and a positive binding is a gain.", "known_errors": "This method missed our own marks against measurements. In r²SCAN+rVV10, dimers' binding on metals had a median error of 47% (0.09 eV; always guessing the measured median gives 34%), too strong in 6 of 14, with the right sign in 10 of 11 changes over 0.1 eV. Lone atoms' binding, nearly all on metals, had a median error of 26% (0.53 eV; always guessing the measured median gives 15%), too strong in 21 of 26, with the right sign in 48 of 62 changes over 0.1 eV. Whether the flat cluster of six is the lower gave the observed wetting in 50 of 59 pairs, and wrongly said 'wets' in 9 and 'does not wet' in 0, while guessing that metals alone are wetted gets 50. No nitride, silica or passivated face was among these. A search of twice the effort from another seed, on 25 random pairs of this sort, ended over 0.1 eV lower for 8 of 129 structures and as much higher for 1 (by at most 1.2 eV, or 11% of that one's binding against free atoms). It found 6 forms that the first hadn't, and missed 3. With a denser mesh (and a metal one layer thicker) or a wider sheet, the binding per atom of 12 clusters of four against free atoms moved by at most 0.09 eV (2%). Heaped less flat moved by at most 0.11 eV (10% of its mean size), but for one case whose new search missed the lowest heap, by 2.0 eV.", "doubts": ["Bulk Pd is magnetic in r²SCAN+rVV10, which the real metal isn't.", "Some of these results are doubtful; see the notes after them."], "note": "Its flat form's atoms differ in height by 1.0 Å, so that form isn't a level layer. Its heaped form reaches 1.2 Å deeper than the flat one, into the surface or a hollow of it, and so isn't a mound on top.", "energies_eV": {"heaped less flat, for the whole cluster (positive if flat is lower)": {"r²SCAN+rVV10": 1.04, "PBEsol": 0.8, "rev-vdW-DF2": 0.65, "HSE06+D3(BJ)": 0.86}, "binding per atom, against lone adatoms": {"r²SCAN+rVV10": 0.24, "PBEsol": 0.05, "rev-vdW-DF2": 0.2, "HSE06+D3(BJ)": 0.1}, "binding of the last atom, against a lone adatom": {"r²SCAN+rVV10": 0.68, "PBEsol": 0.47, "rev-vdW-DF2": 0.41}, "energy per atom over the bulk metal": {"r²SCAN+rVV10": -0.14, "PBEsol": -0.22, "rev-vdW-DF2": -0.07}, "binding per atom, against free atoms": {"r²SCAN+rVV10": 4.58, "PBEsol": 4.66, "rev-vdW-DF2": 4.09, "HSE06+D3(BJ)": 3.95}, "binding against two clusters, of 2 and 2 atoms": {"r²SCAN+rVV10": 0.98, "PBEsol": 0.32, "rev-vdW-DF2": 0.65, "HSE06+D3(BJ)": 0.63}}, "agreement_on_the_sign": {"heaped less flat, for the whole cluster (positive if flat is lower)": "all 4 methods agree", "binding per atom, against lone adatoms": "all 4 methods agree"}, "reacted_over_the_lowest_intact_in_r²SCAN+rVV10_eV": -0.28, "structures_in_r²SCAN+rVV10": {"surface_cell_ang": [[10.87, 0.0], [0.0, 10.87]], "flat": {"shape": "three-dimensional", "raised_atoms": 0, "distances_between_neighbours_ang": [2.63, 3.01, 3.01, 3.01, 3.01], "each_atom's_nearest_in_the_slab_ang": ["Si 2.35, Si 2.36, Si 2.38", "Si 2.36, Si 2.36, Si 2.38", "Si 2.55, Si 2.57, Si 2.60, Si 2.61, Si 2.61", "Si 2.56, Si 2.57, Si 2.60, Si 2.60, Si 2.60"], "heights_over_the_clean_slab's_highest_atom_but_H_ang": [0.54, 0.52, -0.49, -0.5], "largest_move_of_a_slab_atom_but_H_ang": 0.6, "bader_charge_e": -1.65, "atoms'_Hirshfeld_moments_muB": [0.0, 0.0, 0.0, 0.0], "moment_of_the_cell_muB": 0.0, "highest_filled_and_lowest_empty_level_on_the_mesh_from_the_vacuum_eV": [-5.02, -4.67], "binding_within_the_cluster_lifted_off_and_frozen_eV": 5.13, "binding_of_that_frozen_cluster_to_the_slab_eV": 13.2, "distance_to_its_periodic_image_ang": 8.1, "atoms_from_its_middle_ang": ["Pd 0.94 -0.93 0.52", "Pd -0.93 0.93 0.51", "Pd -1.77 -1.77 -0.51", "Pd 1.76 1.77 -0.52"], "nearest_slab_atoms_ang": ["Si 3.07 -0.43 -0.35", "Si -0.44 3.07 -0.35", "Si 0.42 -3.06 -0.34", "Si -3.07 0.43 -0.34", "Si -1.42 1.40 -1.77", "Si 1.39 -1.40 -1.77", "Si -1.36 -4.17 -1.41", "Si 2.72 2.73 -2.74", "Si 4.17 1.36 -1.42", "Si 1.35 4.18 -1.41", "Si -2.74 -2.73 -2.74", "Si -4.18 -1.35 -1.42"]}, "heaped": {"shape": "three-dimensional", "raised_atoms": 2, "distances_between_neighbours_ang": [2.7, 2.77, 2.82, 2.9, 3.17], "each_atom's_nearest_in_the_slab_ang": ["Si 2.35, Si 2.42, Si 2.46", "Si 2.40, Si 2.45, Si 2.46, Si 2.56, Si 2.57, Si 2.58", "Si 2.34, Si 2.37, Si 2.44", "Si 2.25, Si 2.42"], "heights_over_the_clean_slab's_highest_atom_but_H_ang": [0.46, -1.69, 0.55, 0.47], "largest_move_of_a_slab_atom_but_H_ang": 0.37, "bader_charge_e": -2.04, "atoms'_Hirshfeld_moments_muB": [0.0, 0.0, 0.0, 0.0], "moment_of_the_cell_muB": 0.0, "highest_filled_and_lowest_empty_level_on_the_mesh_from_the_vacuum_eV": [-4.94, -4.64], "binding_within_the_cluster_lifted_off_and_frozen_eV": 5.88, "binding_of_that_frozen_cluster_to_the_slab_eV": 11.41, "distance_to_its_periodic_image_ang": 7.7, "atoms_from_its_middle_ang": ["Pd 1.61 -0.34 0.51", "Pd 0.00 -1.03 -1.64", "Pd -0.06 1.93 0.60", "Pd -1.55 -0.56 0.52"], "nearest_slab_atoms_ang": ["Si -2.23 1.46 -0.22", "Si -0.45 2.27 -1.68", "Si 2.52 -0.49 -1.65", "Si -1.91 -2.06 -2.64", "Si -3.20 -0.61 -1.25", "Si 1.53 -2.55 -0.47", "Si 0.25 4.14 -0.40", "Si 0.97 0.85 -2.89", "Si 3.94 0.35 0.12", "Si -0.46 -0.64 -4.12", "Si -0.47 -3.56 -1.34"]}, "reacted": {"shape": "three-dimensional", "distances_between_neighbours_ang": [2.81, 2.9, 2.9, 3.01, 3.01], "each_atom's_nearest_in_the_slab_ang": ["Si 2.50, Si 2.53, Si 2.53, Si 2.56, Si 2.56, Si 2.64", "Si 2.31, Si 2.31, Si 2.51", "Si 2.45, Si 2.57, Si 2.57, Si 2.68, Si 2.68", "Si 2.31, Si 2.31, Si 2.51"], "heights_over_the_clean_slab's_highest_atom_but_H_ang": [-1.37, 0.54, -0.94, 0.54], "slab_bonds_parted": {"Si–Si": 2}, "largest_move_of_a_slab_atom_but_H_ang": 1.93, "bader_charge_e": -1.94, "atoms'_Hirshfeld_moments_muB": [0.0, 0.0, 0.0, 0.0], "moment_of_the_cell_muB": 0.0, "highest_filled_and_lowest_empty_level_on_the_mesh_from_the_vacuum_eV": [-5.23, -4.53], "distance_to_its_periodic_image_ang": 8.6, "atoms_from_its_middle_ang": ["Pd -1.35 1.35 -1.07", "Pd -1.03 -0.95 0.85", "Pd 1.42 -1.42 -0.63", "Pd 0.95 1.03 0.85"], "nearest_slab_atoms_ang": ["Si 1.18 1.64 -1.37", "Si -1.64 -1.18 -1.37", "Si -1.27 1.27 1.43", "Si 2.99 -2.99 0.41", "Si 1.99 3.23 0.24", "Si -3.23 -1.99 0.24", "Si -2.94 0.25 -2.70", "Si -0.25 2.94 -2.70", "Si 3.94 -1.32 -1.12", "Si 1.32 -3.94 -1.12", "Si -2.85 2.85 0.48", "Si 2.58 0.13 -2.49", "Si -0.13 -2.58 -2.49", "Si -4.13 1.61 -1.06", "Si -1.61 4.13 -1.06", "Si -1.59 1.59 -4.07", "Si 1.18 -1.18 -3.88"]}}, "states_in_HSE06+D3(BJ)": {"flat": {"moment_of_the_cell_muB": 0.0, "highest_filled_and_lowest_empty_level_on_the_mesh_from_the_vacuum_eV": [-5.07, -4.55]}, "heaped": {"moment_of_the_cell_muB": 0.0, "highest_filled_and_lowest_empty_level_on_the_mesh_from_the_vacuum_eV": [-5.03, -4.5]}, "clean slab": {"band_edges_from_the_vacuum_on_a_2x2_mesh_through_Gamma_eV": [-5.52, -4.79]}, "D3's_part_of_heaped_less_flat_which_can_jump_with_coordination_eV": 0.03}, "lone_adatom": {"binding_against_the_free_atom_eV": {"r²SCAN+rVV10": 4.34, "PBEsol": 4.61, "rev-vdW-DF2": 3.89, "HSE06+D3(BJ)": 3.85}, "in_r²SCAN+rVV10": {"each_atom's_nearest_in_the_slab_ang": ["Si 2.36, Si 2.49, Si 2.49, Si 2.53, Si 2.53"], "heights_over_the_clean_slab's_highest_atom_but_H_ang": [-1.3], "largest_move_of_a_slab_atom_but_H_ang": 0.11, "bader_charge_e": -0.44, "atoms'_Hirshfeld_moments_muB": [0.0], "moment_of_the_cell_muB": 0.0, "highest_filled_and_lowest_empty_level_on_the_mesh_from_the_vacuum_eV": [-5.33, -4.85]}}, "free_atom's_unpaired_electrons": {"r²SCAN+rVV10": 0.0, "PBEsol": 0.0, "rev-vdW-DF2": 0.0, "HSE06+D3(BJ)": 0.0}, "bulk_metal_cohesive_energy_eV": {"r²SCAN+rVV10": 4.44, "PBEsol": 4.44, "rev-vdW-DF2": 4.02}, "clean_slab_in_r²SCAN+rVV10": {"band_edges_from_the_vacuum_on_a_2x2_mesh_through_Gamma_eV": [-5.36, -4.98]}, "other_runs": "Those of the lone adatom, the clean slab and the other references are in this pair's record of two atoms, and each smaller cluster's in its own.", "notes_on_the_results": {"doubts": ["The lone adatom lies 1.3 Å below the slab's highest atom but H, and so in the surface or a hollow of it.", "Under the heaped cluster of 3, a slab atom over 4.5 Å away moved by 0.8 Å, so its energy may include a change of the surface itself.", "An atom of the heaped cluster of 3 lies 1.7 Å below the slab's highest atom but H, and so in the surface or a hollow of it.", "An atom of the heaped cluster lies 1.7 Å below the slab's highest atom but H, and so in the surface or a hollow of it.", "In r²SCAN+rVV10 the lone adatom has sunk into the surface, while 2 of the 4 atoms of the cluster that the energies use lie over 1.5 Å higher. So its bindings against lone adatoms include the cost of bringing those up, and don't say how atoms bind when they meet on top of the surface.", "The lone adatom is only metastable. A separate search found one that stretches or opens a bond of the surface, and is more strongly bound by 0.67 eV in r²SCAN+rVV10 (13% of its binding).", "With 3 and 4 Pd a reacted structure lies lower in r²SCAN+rVV10, so the intact ones that the energies use are only metastable.", "The program questioned the state or energy of the lone adatom in HSE06+D3(BJ) (dispersion_reference_change), the heaped cluster in HSE06+D3(BJ) (dispersion_reference_change) and the clean slab in HSE06+D3(BJ) (dispersion_reference_change)."]}, "run_times": ["relaxations with a learned potential, and not DFT, 5 runs (76 atoms): 1 to 19 s each on one shared H100.", "search for a cluster's structures on the learned potential PET-MAD-S v1.6.0 (76 atoms): 617 s on 8 vCPUs (AMD EPYC).", "search for a cluster's structures on the learned potential PET-OMat-S v1.0.0 (76 atoms): 471 s on 8 vCPUs (AMD EPYC).", "r²SCAN+rVV10 points of a first look at a cluster, in the DFT code, 12 runs (76 atoms): 61 to 210 s each on 8 vCPUs (AMD EPYC, AMD EPYC 9755, Intel Xeon).", "r²SCAN+rVV10 points of a first look at a cluster (first steps chosen on PET-OMat-S v1.0.0, corrected to them), in the DFT code, 12 runs (76 atoms): 71 to 237 s each on 8 vCPUs (AMD EPYC, AMD EPYC 9755, Intel Xeon).", "r²SCAN+rVV10 points of a first look at a cluster (first steps chosen on PET-MAD-S v1.6.0, corrected to them), in the DFT code, 10 runs (76 atoms): 67 to 315 s each on 8 vCPUs (AMD EPYC, AMD EPYC 9755, Intel Xeon).", "r²SCAN+rVV10 points that relax a cluster (first steps chosen on PET-OMat-S v1.0.0, corrected to them), in the DFT code, 2 runs (76 atoms): 44 to 333 s each on 8 vCPUs (AMD EPYC).", "r²SCAN+rVV10 points that relax a cluster (first steps chosen on PET-MAD-S v1.6.0, corrected to them), in the DFT code (76 atoms): 60 s on 8 vCPUs (AMD EPYC).", "r²SCAN+rVV10 points that relax a cluster, in the DFT code, 2 runs (76 atoms): 40 to 49 s each on 8 vCPUs (AMD EPYC, Intel Xeon).", "r²SCAN+rVV10 points that relax a cluster, with the search for lower states (first steps chosen on PET-OMat-S v1.0.0, corrected to them), in the DFT code, 2 runs (76 atoms): 382 to 697 s each on 16 vCPUs (AMD EPYC, Intel Xeon).", "r²SCAN+rVV10 points that relax a cluster, with the search for lower states, in the DFT code, 2 runs (76 atoms): 166 to 177 s each on 16 vCPUs (AMD EPYC).", "search for a cluster's structures at the lone adatom's depth, on the learned potential PET-MAD-S v1.6.0 (76 atoms): 237 s on 16 vCPUs (AMD EPYC).", "search for a cluster's structures at the lone adatom's depth, on the learned potential PET-OMat-S v1.0.0 (76 atoms): 70 s on 16 vCPUs (Intel Xeon).", "PBEsol points that relax a cluster, with the search for lower states (first steps chosen on PET-OMat-S v1.0.0, corrected to them), in the DFT code, 2 runs (76 atoms): 85 to 140 s each on 16 vCPUs (AMD EPYC).", "rev-vdW-DF2 points that relax a cluster, with the search for lower states (first steps chosen on PET-OMat-S v1.0.0, corrected to them), in the DFT code, 2 runs (76 atoms): 118 to 232 s each on 16 vCPUs (AMD EPYC).", "HSE06+D3(BJ) single point of a cluster on its slab, with the search for lower states, in the DFT code, 2 runs (76 atoms): 658 to 1,271 s each on 32 vCPUs (AMD EPYC, AMD EPYC 9755).", "r²SCAN+rVV10 single points of a cluster lifted off its slab, with the search for lower states, in the DFT code, 2 runs (4 atoms): 211 to 256 s each on 8 vCPUs (Intel Xeon)."]}